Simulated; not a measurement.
{"series": "Ordered monolayers: R–COOH → RCOO* + ½ H₂; bare β-Mo₂N(001), with an N-rich top layer; 5.54 molecules per nm²", "what_changes": "the tail", "about": "These values are gathered from the members' own records, and the series may have further members that aren't given here. A pair of members is compared in the methods that have both. The methods disagree on it if two put it in opposite orders, each by more than any stated margin, and it's otherwise too close to tell if one is within that margin. Signs are counted likewise. A percentage is null where the mean size is within the margin. Agreement between methods doesn't show that they're right.", "quantities": [{"quantity": "the energy of the equation, per molecule, in eV", "methods_and_checks": ["Plane-wave PAW DFT in VASP 6.6.1, at 0 K with no vibrations. rev-vdW-DF2 relaxed the structures, and r²SCAN+rVV10, optB88-vdW and BEEF-vdW are single points on those. These calculations missed our marks against measured monolayers, as their changes of work function are off by 69 to 87%, mostly too negative, and their energies are unchecked. A second, harder search of 55 random layers found a packing over 0.1 eV lower for 3 of them, by up to 0.3 eV (16%). It moved their changes of work function, which depend strongly on the packing, by about 0.14 eV (12%) on average, and by up to 1.6 eV."], "members": [{"member": "R = butyl", "rev-vdW-DF2": -2.38, "r²SCAN+rVV10": -2.6, "optB88-vdW": -2.63, "BEEF-vdW": -1.95}, {"member": "R = octyl", "rev-vdW-DF2": -2.7, "r²SCAN+rVV10": -2.93, "optB88-vdW": -3.09, "BEEF-vdW": -2.14}, {"member": "R = dodecyl", "rev-vdW-DF2": -3.02, "r²SCAN+rVV10": -3.27, "optB88-vdW": -3.55, "BEEF-vdW": -2.35}, {"member": "R = octadecyl", "rev-vdW-DF2": -3.5, "r²SCAN+rVV10": -3.76, "optB88-vdW": -4.25, "BEEF-vdW": -2.67}], "agreement": {"margin": 0.1, "all methods": {"on_each_member's_sign": {"agree": 4, "disagree": 0}, "on_each_pair's_order": {"agree": 6, "disagree": 0}}, "r²SCAN+rVV10 against rev-vdW-DF2": {"on_each_member's_sign": {"agree": 4, "disagree": 0}, "on_each_pair's_order": {"agree": 6, "disagree": 0}, "mean_difference": -0.24, "mean_absolute_difference_as_percent_of_the_mean_size": 8.3, "mean_absolute_difference_in_changes_between_members_as_percent_of_their_mean_size": 3.8}, "optB88-vdW against rev-vdW-DF2": {"on_each_member's_sign": {"agree": 4, "disagree": 0}, "on_each_pair's_order": {"agree": 6, "disagree": 0}, "mean_difference": -0.48, "mean_absolute_difference_as_percent_of_the_mean_size": 16.6, "mean_absolute_difference_in_changes_between_members_as_percent_of_their_mean_size": 44.6}, "BEEF-vdW against rev-vdW-DF2": {"on_each_member's_sign": {"agree": 4, "disagree": 0}, "on_each_pair's_order": {"agree": 6, "disagree": 0}, "mean_difference": 0.623, "mean_absolute_difference_as_percent_of_the_mean_size": 21.5, "mean_absolute_difference_in_changes_between_members_as_percent_of_their_mean_size": 35.6}}}, {"quantity": "the change of work function, in eV", "methods_and_checks": ["Plane-wave PAW DFT in VASP 6.6.1, at 0 K with no vibrations. rev-vdW-DF2 relaxed the structures, and r²SCAN+rVV10, optB88-vdW and BEEF-vdW are single points on those. These calculations missed our marks against measured monolayers, as their changes of work function are off by 69 to 87%, mostly too negative, and their energies are unchecked. A second, harder search of 55 random layers found a packing over 0.1 eV lower for 3 of them, by up to 0.3 eV (16%). It moved their changes of work function, which depend strongly on the packing, by about 0.14 eV (12%) on average, and by up to 1.6 eV."], "members": [{"member": "R = butyl", "rev-vdW-DF2": -0.44, "r²SCAN+rVV10": -0.2, "optB88-vdW": -0.36, "BEEF-vdW": -0.22}, {"member": "R = octyl", "rev-vdW-DF2": -0.43, "r²SCAN+rVV10": -0.2, "optB88-vdW": -0.36, "BEEF-vdW": -0.21}, {"member": "R = dodecyl", "rev-vdW-DF2": -0.41, "r²SCAN+rVV10": -0.17, "optB88-vdW": -0.35, "BEEF-vdW": -0.2}, {"member": "R = octadecyl", "rev-vdW-DF2": -0.41, "r²SCAN+rVV10": -0.17, "optB88-vdW": -0.34, "BEEF-vdW": -0.2}], "agreement": {"margin": 0.3, "all methods": {"on_each_member's_sign": {"agree": 0, "disagree": 0, "too_close_to_tell": 4}, "on_each_pair's_order": {"agree": 0, "disagree": 0, "too_close_to_tell": 6}}, "r²SCAN+rVV10 against rev-vdW-DF2": {"on_each_member's_sign": {"agree": 0, "disagree": 0, "too_close_to_tell": 4}, "on_each_pair's_order": {"agree": 0, "disagree": 0, "too_close_to_tell": 6}, "mean_difference": 0.237, "mean_absolute_difference_as_percent_of_the_mean_size": 56.2, "mean_absolute_difference_in_changes_between_members_as_percent_of_their_mean_size": null}, "optB88-vdW against rev-vdW-DF2": {"on_each_member's_sign": {"agree": 4, "disagree": 0}, "on_each_pair's_order": {"agree": 0, "disagree": 0, "too_close_to_tell": 6}, "mean_difference": 0.07, "mean_absolute_difference_as_percent_of_the_mean_size": 16.6, "mean_absolute_difference_in_changes_between_members_as_percent_of_their_mean_size": null}, "BEEF-vdW against rev-vdW-DF2": {"on_each_member's_sign": {"agree": 0, "disagree": 0, "too_close_to_tell": 4}, "on_each_pair's_order": {"agree": 0, "disagree": 0, "too_close_to_tell": 6}, "mean_difference": 0.215, "mean_absolute_difference_as_percent_of_the_mean_size": 50.9, "mean_absolute_difference_in_changes_between_members_as_percent_of_their_mean_size": null}}}]}